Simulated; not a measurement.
{"formula": "MnFe5Rh6", "space_group": "Cmmm", "property": "magnetic ground state among collinear orders", "method": {"name": "r²SCAN", "program": "dft", "known_error": "On metals of V to Ni other than oxides and halides in our tests, it told rightly whether a magnet has a net moment or is an antiferromagnet in 82 of 96, made strong magnets' net moments 14% too large on average, and gave moments to 13 of 22 that have no magnetic order. Its competing phases and elements may have used any of our builds. Put on one zero, their energies agreed within 0.13 meV per atom in nine of ten, but about one magnetic run in fifty ended in another state."}, "notes": ["The moments are spins alone, and a site's is that within a sphere whose radius is about 0.4 of its atom's shortest bond.", "A label such as Fe1 counts that element's sites, in the structure's order.", "Moments that are too large can reverse the polarisation's sign, as they do in iron.", "In our tests r²SCAN made most magnetic metals' net moments too large, a few by over half. A weak moment can be several times too large, and even a large one may not be real."], "caution": "Some of these results are doubtful; see the notes after them.", "structure": {"cell": {"a": 4.25, "b": 12.752, "c": 6.004}, "sites": [["Mn", "2a", 0, 0, 0], ["Fe", "2d", 0, 0, 0.5], ["Fe", "4i", 0, 0.3345, 0], ["Fe", "4j", 0, 0.3332, 0.5], ["Rh", "4l", 0, 0.5, 0.2544], ["Rh", "8n", 0, 0.1683, 0.252]], "relaxed_in": "r²SCAN", "starting_structure": "a guess, made by putting other elements into another crystal's structure, and relaxing or resizing it with learned potentials"}, "values": {"magnetic_order": "ferromagnetic", "kind_of_order_is_decided_in_this_method": true, "net_moment_μB_per_formula_unit": 27.29, "magnetisation_T": 1.95, "site_moments_μB": {"Mn": 3.95, "Fe1": 3.5, "Fe2": 3.49, "Fe3": 3.47, "Rh1": 1.07, "Rh2": 1.1}, "spin_polarisation_at_fermi_level_percent": -67, "list_of_orders": [{"order": "parallel spins", "energy_meV_per_magnetic_atom": 0}, {"order": "Fe opposed to Mn (spins opposed in all of the Fe2–Mn pairs at 3.00 Å, all of the Fe1–Mn pairs at 3.00 Å and none of the Fe2–Fe3 pairs at 3.00 Å)", "energy_meV_per_magnetic_atom": 40}, {"order": "spins opposed in none of the Fe2–Mn pairs at 3.00 Å, all of the Fe1–Mn pairs at 3.00 Å and none of the Fe2–Fe3 pairs at 3.00 Å", "energy_meV_per_magnetic_atom": 91}]}, "ground_state": {"method": "r²SCAN", "program": "dft", "energy_above_hull_meV_per_atom": 0}, "notes_on_the_results": {"notes": ["By their coarse meshes of k-points, the list's energies can be several meV off.", "The polarisation is averaged over about 0.1 eV, and is negative since it favours the minority spin.", "This is the lowest state found from 35 collinear starts. The list's distances and energies, per Mn or Fe atom, are from rougher runs with fewer k-points, on the structure relaxed from parallel spins. With the two compared states relaxed and with the full k-points, the best other state lies 34 meV per Mn or Fe atom higher. The list leaves out further states, from +95 up.", "The ground state leaves out spin–orbit coupling, which is strong on Rh, and can change or remove the moments, and with them the order and any gap."]}}